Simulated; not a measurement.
{"formula": "La6Mg23S", "space_group": "Fm-3m", "property": "orbital make-up of the electronic states", "method": {"name": "r²SCAN, with Löwdin's projections of the states", "program": "our DFT code", "known_error": "In our tests on 61 crystals, our DFT code and VASP agreed within 0.05 eV on a centre and 1 point on a share nine times in ten, but another choice of orbitals often changes a share by 10 to 60% of itself, and typically moves a centre by 0.1 eV, or by 0.3 for an early metal's d and 0.7 for a metal's p."}, "notes": ["Our DFT code projects the states on free atoms' orbitals, made orthogonal by Löwdin's method, and our own script averages over energy, so counts and shares are approximate.", "A shell's centre is the mean energy of the middle 80% of its filled states, over all its element's atoms, and its marks are the means around their 10% and 90% points. Its count includes its share of the bonds, so a formally empty shell has one too.", "Energies are from the Fermi level, and states are counted down to −12 eV, or −17 for La 5d and S 3p. A shell may have gaps between its marks, so its centre is a mean and needn't be a level. Weight in a distant band can pull a mark far out, and the centre too.", "Densities of states are of both spins, and are converged to about 5%, except beside narrow peaks and in dips. Those at the Fermi level are averaged over about 0.1 eV, so beside a steep edge they take in its tail.", "The d shell of La is wide enough to take in part of the neighbours' states, so its weight in the filled states and at the Fermi level can be too high.", "The f shell of La is empty in the free atom, so its count is mixed in from other states, and its weight in the filled states and at the Fermi level depends much on the projection."], "caution": "Some of these results are doubtful; see the notes after them.", "structure": {"cell": {"a": 14.593}, "sites": [["La", "24e", 0.2983, 0, 0], ["Mg", "4a", 0, 0, 0], ["Mg", "24d", 0, 0.25, 0.25], ["Mg", "32f", 0.122, 0.122, 0.122], ["Mg", "32f", 0.3274, 0.3274, 0.3274], ["S", "4b", 0.5, 0.5, 0.5]], "relaxed_in": "r²SCAN", "starting_structure": "a guess, made by putting other elements into another crystal's structure, and relaxing or resizing it with learned potentials"}, "values": {"filled_shells": {"La 5d": {"electrons_per_atom": 2.8, "centre_eV": -1.31, "lower_mark_eV": -4.0, "upper_mark_eV": -0.2}, "La 4f": {"electrons_per_atom": 0.1, "centre_eV": -1.08, "lower_mark_eV": -3.9, "upper_mark_eV": -0.1}, "S 3p": {"electrons_per_atom": 4.5, "centre_eV": -4.36, "lower_mark_eV": -4.7, "upper_mark_eV": -3.6}}, "states_at_the_fermi_level_per_eV_per_atom": 0.72, "mean_states_per_eV_per_atom_in_ranges_from_the_fermi_level": {"−1.5 to 0 eV": 0.58, "−0.3 to 0 eV": 0.61, "0 to 0.3 eV": 0.48, "0 to 1.5 eV": 0.64}, "shares_at_the_fermi_level_percent": {"La 5d": 51, "La 4f": 3, "the rest": 46}, "states_at_the_fermi_level_per_eV_per_atom_of_its_element": {"La 5d": 1.84, "La 4f": 0.11, "S 3p": 0.037}}, "ground_state": {"method": "r²SCAN", "program": "our DFT code", "energy_above_hull_meV_per_atom": 0, "magnetic_order": "none"}, "notes_on_the_results": {"notes": ["Within 1.5 eV of the Fermi level the density of states, per eV and atom and averaged over about 0.1 eV, is highest (1.17) at the upper end of that range. Within 1.5 eV of the Fermi level it is lowest (0.31) at −1.25 eV.", "The rest of the states lies in shells that aren't named, such as most elements' outer s, or in no orbital, as between the atoms. At the Fermi level it is so large that the named shells are a poor description. Most metals' empty p shells aren't projected on, so their neighbours' counts and shares take in part of that weight."]}, "run_times": {"this_property": ["Our DFT code, r²SCAN single point with density of states (30 atoms, 5×5×5 k-mesh, 8×8×8 k-mesh for the density of states): 41 s on 16 vCPUs (AMD EPYC)."]}}